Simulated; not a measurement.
{"series": "The size of Bi on a site of Si in crystals with a gap, at the charge 0", "what_changes": "the host", "about": "These values are gathered from the members' own records, and the series may have further members that aren't given here. A pair of members is compared in the methods that have both. The methods disagree on it if two put it in opposite orders, each by more than any stated margin, and it's otherwise too close to tell if one is within that margin. Signs are counted likewise. A percentage is null where the mean size is within the margin. Agreement between methods doesn't show that they're right.", "quantities": [{"quantity": "the relaxation volume, in Å³", "methods_and_checks": ["Plane-wave PAW DFT, from supercells' stresses, with each method on its own lattice. Against measurements, and as a share of their mean size, HSE06 missed the volumes of 12 dopants in Si, Ge, GaAs and diamond by 20% on average, the pressure shifts of 16 levels in Si, Ge, GaAs and InP by 19%, and the traceless dipoles of 6 defects in Si and diamond by 26%, with every clear sign right. Most of those levels' shifts are largely the band's own. No other host was checked, and so no oxide or nitride."], "members": [{"member": "orthorhombic Si2N2O", "HSE06": 13.7, "DD-r²SCAN": 13.3, "r²SCAN": 14.2}, {"member": "silicon", "HSE06": 13.3, "DD-r²SCAN": 13.6, "r²SCAN": 13.8}, {"member": "α-quartz", "note": "This volume may depend on the supercell."}]}]}